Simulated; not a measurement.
{"series": "Selective deposition: Ru(tmm)(CO)₃ [tricarbonyl(trimethylenemethane)ruthenium] on a layer of each inhibitor on amorphous MoO₃ with 4.1 OH per nm² (a model of molybdenum's native oxide)", "what_changes": "the inhibitor", "about": "These values are gathered from the members' own records, and the series may have further members that aren't given here. A pair of members is compared in the methods that have both. The methods disagree on it if two put it in opposite orders, each by more than any stated margin, and it's otherwise too close to tell if one is within that margin. Signs are counted likewise. A percentage is null where the mean size is within the margin. Agreement between methods doesn't show that they're right.", "quantities": [{"quantity": "the whole precursor's adsorption energy on the full layer, in eV", "methods_and_checks": ["Plane-wave PAW DFT on slabs in the DFT code. Learned potentials proposed the structures, r²SCAN+rVV10 converged them, and any other method is a single point on those. Energies have no zero-point terms. Each member has the fastest of its searched reactions, by transition-state theory at 250 °C and 10 Pa, so the sort can change along the series. A product can fall back until its by-product leaves, or until a further step uses it up, which is assumed to take a second. An H atom that splits off an arriving molecule on a metal is assumed not to return. The layer is one packing in a small periodic cell, on an ideal slab, and a missing molecule repeats in every cell. A real layer has a range of gaps, and boundaries and dirt, and can spread aside to make room. A co-reactant can also change it, as by hydrolysing a silane's remaining ligands. So these numbers don't say whether a real film grows. No barrier in a layer has been checked against a measurement. Forty cases on layers were searched again, from another seed and with twice the effort. In r²SCAN+rVV10, 76 bound states moved by 0.06 eV on average (5% of the binding), and three were lower by 0.2 to 0.9 eV. 126 reactions' tops moved by 0.15 eV (13% of their mean distance from the gas's level): 12 were lower by 0.2 to 1.3 eV, and 14 higher by 0.2 to 1.0. So the fastest rate at 250 °C moved over a hundredfold on 17 of 75 faces. Both searches share their potentials and their rules for sites, and can miss the same path. These are calculated steps on ideal slabs, and no forecast of whether or where a film grows, even where the methods agree. A rule that we built on such steps called 22 of 50 published cases of selective deposition rightly (44%), where always saying “no selectivity” gets 25."], "members": [{"member": "AcOH [acetic acid]", "r²SCAN+rVV10": -0.61, "rev-vdW-DF2": -0.46, "optB88-vdW": -0.75, "HSE06-D3(BJ)": -0.59}, {"member": "BuPO₃H₂ [butylphosphonic acid]", "r²SCAN+rVV10": -0.54, "rev-vdW-DF2": -0.49, "optB88-vdW": -0.72, "HSE06-D3(BJ)": -0.52}, {"member": "EtOH [ethanol]", "r²SCAN+rVV10": -0.71, "rev-vdW-DF2": -0.57, "optB88-vdW": -0.95, "HSE06-D3(BJ)": -0.76}, {"member": "SiMe₂(NMe₂)₂ [bis(dimethylamino)dimethylsilane]", "r²SCAN+rVV10": -0.56, "rev-vdW-DF2": -0.44, "optB88-vdW": -0.76, "HSE06-D3(BJ)": -0.54}, {"member": "aniline", "r²SCAN+rVV10": -0.78, "rev-vdW-DF2": -0.69, "optB88-vdW": -1.03, "HSE06-D3(BJ)": -0.86}, {"member": "hexyne [3-hexyne]", "r²SCAN+rVV10": -0.54, "rev-vdW-DF2": -0.47, "optB88-vdW": -0.71, "HSE06-D3(BJ)": -0.56}, {"member": "pyridine", "r²SCAN+rVV10": -0.89, "rev-vdW-DF2": -0.74, "optB88-vdW": -1.04, "HSE06-D3(BJ)": -0.95}]}, {"quantity": "the energy of the fastest reaction's top on the full layer, from the reactants, in eV", "methods_and_checks": ["Plane-wave PAW DFT on slabs in the DFT code. Learned potentials proposed the structures, r²SCAN+rVV10 converged them, and any other method is a single point on those. Energies have no zero-point terms. Each member has the fastest of its searched reactions, by transition-state theory at 250 °C and 10 Pa, so the sort can change along the series. A product can fall back until its by-product leaves, or until a further step uses it up, which is assumed to take a second. An H atom that splits off an arriving molecule on a metal is assumed not to return. The layer is one packing in a small periodic cell, on an ideal slab, and a missing molecule repeats in every cell. A real layer has a range of gaps, and boundaries and dirt, and can spread aside to make room. A co-reactant can also change it, as by hydrolysing a silane's remaining ligands. So these numbers don't say whether a real film grows. No barrier in a layer has been checked against a measurement. Forty cases on layers were searched again, from another seed and with twice the effort. In r²SCAN+rVV10, 76 bound states moved by 0.06 eV on average (5% of the binding), and three were lower by 0.2 to 0.9 eV. 126 reactions' tops moved by 0.15 eV (13% of their mean distance from the gas's level): 12 were lower by 0.2 to 1.3 eV, and 14 higher by 0.2 to 1.0. So the fastest rate at 250 °C moved over a hundredfold on 17 of 75 faces. Both searches share their potentials and their rules for sites, and can miss the same path. These are calculated steps on ideal slabs, and no forecast of whether or where a film grows, even where the methods agree. A rule that we built on such steps called 22 of 50 published cases of selective deposition rightly (44%), where always saying “no selectivity” gets 25."], "members": [{"member": "AcOH [acetic acid]", "note": "Ru(tmm)(CO)₃ → Ru(tmm)(CO)₂* + CO. Its top is a constrained structure, and no saddle.", "r²SCAN+rVV10": 1.2, "rev-vdW-DF2": 1.24, "optB88-vdW": 0.95, "HSE06-D3(BJ)": 1.12}, {"member": "BuPO₃H₂ [butylphosphonic acid]", "note": "[C₄H₁₀O₃P]* + Ru(tmm)(CO)₃ → [C₄H₁₀O₃P]Ru(tmm)(CO)₂* + CO, where the inhibitor's group is in square brackets.", "r²SCAN+rVV10": 1.47, "rev-vdW-DF2": 1.42, "optB88-vdW": 1.06, "HSE06-D3(BJ)": 1.36}, {"member": "EtOH [ethanol]", "note": "O–H* + Ru(tmm)(CO)₃ → O–Ru(CO)₃(tmm·H)*. Its top is a constrained structure, and no saddle. Somewhere on its path other bonds changed too, or an inhibitor was pushed up.", "r²SCAN+rVV10": 0.06, "rev-vdW-DF2": 0.22, "optB88-vdW": -0.14, "HSE06-D3(BJ)": 0.17}, {"member": "SiMe₂(NMe₂)₂ [bis(dimethylamino)dimethylsilane]", "note": "[C₄H₁₂NSi]* + Ru(tmm)(CO)₃ → [C₄H₁₂NSi]Ru(tmm)(CO)₂* + CO, where the inhibitor's group is in square brackets.", "r²SCAN+rVV10": 1.25, "rev-vdW-DF2": 1.27, "optB88-vdW": 0.99, "HSE06-D3(BJ)": 1.28}, {"member": "aniline", "note": "Ru(tmm)(CO)₃ → Ru(tmm)(CO)₂* + CO. Its top is a constrained structure, and no saddle.", "r²SCAN+rVV10": 1.08, "rev-vdW-DF2": 1.07, "optB88-vdW": 0.73, "HSE06-D3(BJ)": 0.99}, {"member": "hexyne [3-hexyne]", "note": "Ru(tmm)(CO)₃ → Ru(tmm)(CO)₂* + CO.", "r²SCAN+rVV10": 1.41, "rev-vdW-DF2": 1.55, "optB88-vdW": 1.16, "HSE06-D3(BJ)": 1.57}, {"member": "pyridine", "note": "O–H* + Ru(tmm)(CO)₃ → O–Ru(CO)₃(tmm·H)*. Its top is a constrained structure, and no saddle.", "r²SCAN+rVV10": 0.16, "rev-vdW-DF2": 0.18, "optB88-vdW": -0.1, "HSE06-D3(BJ)": 0.35}]}, {"quantity": "the whole precursor's adsorption energy on the layer with one molecule missing, in eV", "methods_and_checks": ["Plane-wave PAW DFT on slabs in the DFT code. Learned potentials proposed the structures, r²SCAN+rVV10 converged them, and any other method is a single point on those. Energies have no zero-point terms. Each member has the fastest of its searched reactions, by transition-state theory at 250 °C and 10 Pa, so the sort can change along the series. A product can fall back until its by-product leaves, or until a further step uses it up, which is assumed to take a second. An H atom that splits off an arriving molecule on a metal is assumed not to return. The layer is one packing in a small periodic cell, on an ideal slab, and a missing molecule repeats in every cell. A real layer has a range of gaps, and boundaries and dirt, and can spread aside to make room. A co-reactant can also change it, as by hydrolysing a silane's remaining ligands. So these numbers don't say whether a real film grows. No barrier in a layer has been checked against a measurement. Forty cases on layers were searched again, from another seed and with twice the effort. In r²SCAN+rVV10, 76 bound states moved by 0.06 eV on average (5% of the binding), and three were lower by 0.2 to 0.9 eV. 126 reactions' tops moved by 0.15 eV (13% of their mean distance from the gas's level): 12 were lower by 0.2 to 1.3 eV, and 14 higher by 0.2 to 1.0. So the fastest rate at 250 °C moved over a hundredfold on 17 of 75 faces. Both searches share their potentials and their rules for sites, and can miss the same path. These are calculated steps on ideal slabs, and no forecast of whether or where a film grows, even where the methods agree. A rule that we built on such steps called 22 of 50 published cases of selective deposition rightly (44%), where always saying “no selectivity” gets 25."], "members": [{"member": "AcOH [acetic acid]", "r²SCAN+rVV10": -0.57, "rev-vdW-DF2": -0.47, "optB88-vdW": -0.71, "HSE06-D3(BJ)": -0.58}, {"member": "BuPO₃H₂ [butylphosphonic acid]", "r²SCAN+rVV10": -0.61, "rev-vdW-DF2": -0.55, "optB88-vdW": -0.88, "HSE06-D3(BJ)": -0.6}, {"member": "EtOH [ethanol]", "r²SCAN+rVV10": -0.66, "rev-vdW-DF2": -0.56, "optB88-vdW": -0.91, "HSE06-D3(BJ)": -0.79}, {"member": "SiMe₂(NMe₂)₂ [bis(dimethylamino)dimethylsilane]", "r²SCAN+rVV10": -0.87, "rev-vdW-DF2": -0.77, "optB88-vdW": -1.15, "HSE06-D3(BJ)": -0.97}, {"member": "aniline", "r²SCAN+rVV10": -0.99, "rev-vdW-DF2": -0.86, "optB88-vdW": -1.22, "HSE06-D3(BJ)": -1.09}, {"member": "hexyne [3-hexyne]", "r²SCAN+rVV10": -0.79, "rev-vdW-DF2": -0.71, "optB88-vdW": -1.05, "HSE06-D3(BJ)": -0.82}, {"member": "pyridine", "r²SCAN+rVV10": -0.8, "rev-vdW-DF2": -0.66, "optB88-vdW": -0.92, "HSE06-D3(BJ)": -0.79}]}, {"quantity": "the energy of the fastest reaction's top on the layer with one molecule missing, from the reactants, in eV", "methods_and_checks": ["Plane-wave PAW DFT on slabs in the DFT code. Learned potentials proposed the structures, r²SCAN+rVV10 converged them, and any other method is a single point on those. Energies have no zero-point terms. Each member has the fastest of its searched reactions, by transition-state theory at 250 °C and 10 Pa, so the sort can change along the series. A product can fall back until its by-product leaves, or until a further step uses it up, which is assumed to take a second. An H atom that splits off an arriving molecule on a metal is assumed not to return. The layer is one packing in a small periodic cell, on an ideal slab, and a missing molecule repeats in every cell. A real layer has a range of gaps, and boundaries and dirt, and can spread aside to make room. A co-reactant can also change it, as by hydrolysing a silane's remaining ligands. So these numbers don't say whether a real film grows. No barrier in a layer has been checked against a measurement. Forty cases on layers were searched again, from another seed and with twice the effort. In r²SCAN+rVV10, 76 bound states moved by 0.06 eV on average (5% of the binding), and three were lower by 0.2 to 0.9 eV. 126 reactions' tops moved by 0.15 eV (13% of their mean distance from the gas's level): 12 were lower by 0.2 to 1.3 eV, and 14 higher by 0.2 to 1.0. So the fastest rate at 250 °C moved over a hundredfold on 17 of 75 faces. Both searches share their potentials and their rules for sites, and can miss the same path. These are calculated steps on ideal slabs, and no forecast of whether or where a film grows, even where the methods agree. A rule that we built on such steps called 22 of 50 published cases of selective deposition rightly (44%), where always saying “no selectivity” gets 25."], "members": [{"member": "AcOH [acetic acid]", "note": "O–H* + Ru(tmm)(CO)₃ → O–Ru(CO)₃(tmm·H)*. Its top is a constrained structure, and no saddle.", "r²SCAN+rVV10": 0.47, "rev-vdW-DF2": 0.58, "optB88-vdW": 0.34, "HSE06-D3(BJ)": 0.54}, {"member": "BuPO₃H₂ [butylphosphonic acid]", "note": "[C₄H₁₀O₃P]* + Ru(tmm)(CO)₃ → [C₄H₁₀O₃P]Ru(tmm)(CO)₂* + CO, where the inhibitor's group is in square brackets. Its top is a constrained structure, and no saddle.", "r²SCAN+rVV10": 1.22, "rev-vdW-DF2": 1.28, "optB88-vdW": 1.01, "HSE06-D3(BJ)": 1.44}, {"member": "EtOH [ethanol]", "note": "O–H* + Ru(tmm)(CO)₃ → O–Ru(CO)₃(tmm·H)*. Its top is a constrained structure, and no saddle. Somewhere on its path other bonds changed too, or an inhibitor was pushed up.", "r²SCAN+rVV10": 0.01, "rev-vdW-DF2": 0.13, "optB88-vdW": -0.19, "HSE06-D3(BJ)": 0.29}, {"member": "SiMe₂(NMe₂)₂ [bis(dimethylamino)dimethylsilane]", "note": "O–H* + Ru(tmm)(CO)₃ → O–Ru(CO)₃(tmm·H)*. Somewhere on its path other bonds changed too, or an inhibitor was pushed up.", "r²SCAN+rVV10": 0.49, "rev-vdW-DF2": 0.63, "optB88-vdW": 0.26, "HSE06-D3(BJ)": 0.45}, {"member": "aniline", "note": "O–H* + Ru(tmm)(CO)₃ → O–Ru(CO)₃(tmm·H)*. Its top is a constrained structure, and no saddle.", "r²SCAN+rVV10": 0.14, "rev-vdW-DF2": 0.25, "optB88-vdW": -0.05, "HSE06-D3(BJ)": 0.22}, {"member": "hexyne [3-hexyne]", "note": "O–H* + Ru(tmm)(CO)₃ → O–Ru(CO)₃(tmm·H)*. Somewhere on its path other bonds changed too, or an inhibitor was pushed up.", "r²SCAN+rVV10": 0.95, "rev-vdW-DF2": 0.95, "optB88-vdW": 0.7, "HSE06-D3(BJ)": 0.95}, {"member": "pyridine", "note": "O–H* + Ru(tmm)(CO)₃ → O–Ru(CO)₃(tmm·H)*. Its top is a constrained structure, and no saddle.", "r²SCAN+rVV10": -0.04, "optB88-vdW": -0.15, "HSE06-D3(BJ)": 0.18}]}]}